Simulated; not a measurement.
{"formula": "FrCuBr3", "space_group": "I4/mmm", "property": "effective masses", "method": {"name": "r²SCAN+rVV10 without spin–orbit coupling or phonons, as the bare bands' conductivity masses, averaged over each edge's carriers at 300 K", "program": "The DFT code and BoltzTraP2 26.3.1"}, "notes": ["A carrier's mass is the harmonic mean over directions.", "The distance to the next band is the least at one k-point, among the states within 0.1 eV of the edge.", "Values are capped at 50 mₑ. A heavier mass is only rough, and the interpolation's noise can make it far too light.", "Coordinates of k are in the reciprocal axes of the conventional cell.", "The remaining notes are on the crystal's structure and ground state.", "Nearly all the compounds of Fr from which the hull is built are copies of like elements' compounds, so a missing competing phase is likelier than usual."], "caution": "Some of these results are doubtful; see the notes after them.", "values": {"electron_mass_mₑ": 0.31, "electron_masses_by_direction_mₑ": {"in the ab plane": 0.2, "along c": "over 50"}, "electron_density_of_states_mass_mₑ": 2.2, "effective_density_of_conduction_states_at_300_K_per_cm3": 8.2e+19, "conduction_bottom_at": "near k = (0.49, 0, 0)", "distance_to_the_next_conduction_band_eV": 3.77, "hole_mass_mₑ": 0.35, "hole_masses_by_direction_mₑ": {"in the ab plane": 0.25, "along c": 2.3}, "hole_density_of_states_mass_mₑ": 1.7, "effective_density_of_valence_states_at_300_K_per_cm3": 5.7e+19, "valence_top_at": "near k = (0.35, 0, 0)", "distance_to_the_next_valence_band_eV": 0.4}, "structure": {"cell": {"a": 7.413, "c": 11.066}, "sites": [["Fr", "4d", 0, 0.5, 0.25], ["Cu", "2a", 0, 0, 0], ["Cu", "2b", 0, 0, 0.5], ["Br", "4e", 0, 0, 0.2089], ["Br", "8h", 0.2722, 0.2722, 0]], "relaxed_in": "r²SCAN+rVV10", "starting_structure": "a guess, made by putting other elements into another crystal's structure, with its cell estimated from like compounds, by learned potentials and a fit to DFT's volumes"}, "ground_state": {"method": "r²SCAN+rVV10", "program": "dft", "energy_above_hull_meV_per_atom": 0, "magnetic_order": "none"}, "notes_on_the_results": {"notes": ["Electrons, whose edge lies at a point near k = (0.49, 0, 0): 0.20 mₑ in the ab plane and 330 along c, with a harmonic mean of 0.31. Their density-of-states mass, with all bands and valleys, is 2.20 mₑ. At the edge's own wavevector, the next band lies 4.29 eV higher. Among the states within 0.1 eV of the edge, that vertical distance falls to about 3.77 eV.", "The gap of these bands, 0.17 eV, is well under HSE06's with spin–orbit coupling, 0.46, so a light band's mass is probably too light.", "The remaining notes are on the crystal's structure and ground state.", "In r²SCAN+rVV10, a gap as narrow as this crystal's is often half the real one, or less."], "on_the_method": {"known_error": "These bands' gap is far from HSE06's, which our tests don't cover, and a light band's mass can then be off by a factor of two or more."}}, "run_times": {"this_property": ["r²SCAN+rVV10 single point with band energies, 2 runs (10 atoms, 75 k-points): 47 s (bands at 1 k-point) and 54 s (bands at 27 k-points) on 4 vCPUs (Intel Xeon).", "r²SCAN+rVV10 single point with band energies, 5 runs (10 atoms, 75 k-points): from 18 s (bands at 141 k-points) to 37 s (bands at 320 k-points) on 16 vCPUs (Intel Xeon), summing to 2.4 min.", "BoltzTraP2, band interpolation and Boltzmann transport (10 atoms, 3 bands, 644 irreducible k-points): 11 s on 4 vCPUs (AMD EPYC).", "Together these used 45 vCPU-minutes."]}}